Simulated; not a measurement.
{"series": "Single impacts of Ar on Si(100)-(2×1), with one Br on each dimer atom, along the normal, aimed at a point 0.1 Å from the highest atom, which is Br", "what_changes": "the impact's energy", "about": "These values are gathered from the members' own records, and the series may have further members that aren't given here. A pair of members is compared in the methods that have both. The methods disagree on it if two put it in opposite orders, each by more than any stated margin, and it's otherwise too close to tell if one is within that margin. Signs are counted likewise. A percentage is null where the mean size is within the margin. Agreement between methods doesn't show that they're right.", "quantities": [{"quantity": "the share of its energy that the projectile takes away, in %", "methods_and_checks": ["Each value is from one trajectory of a neutral atom into a slab at rest, by Born–Oppenheimer dynamics in VASP in the functional that is named. It hasn't been checked against measurements. The periodic cells are small, which can change what leaves and the damage. Such cells were tested against much larger ones with Ar, on a learned potential. Where either cell lost an atom off its top, both lost as many in about 70%. The counts of broken bonds differed by 28% of their mean. Bonds are judged by distance."], "members": [{"member": "15 eV", "note": "In r²SCAN: The Ar is reflected, and keeps 2.92 eV (19.5% of its energy). Nothing else leaves within 566 fs. No bond is left broken or new.", "r²SCAN": 19.5}, {"member": "25 eV", "note": "In r²SCAN: The Ar is reflected, and keeps 4.60 eV (18.4% of its energy). Nothing else leaves within 474 fs. No bond is left broken or new.", "r²SCAN": 18.4}, {"member": "35 eV", "note": "In r²SCAN: The Ar is reflected, and keeps 6.12 eV (17.5% of its energy). Nothing else leaves within 698 fs. Once relaxed, atoms of the slab that have moved by over 1 Å: 1 Si and 1 Br (the deepest began level with the host's top). The furthest move is 2.21 Å. Bonds between its remaining atoms that are broken: 1 Si–Si and 1 Si–Br. New ones: 1 Si–Si and 1 Si–Br (2.23 to 2.41 Å).", "r²SCAN": 17.5}, {"member": "50 eV", "note": "In r²SCAN: The Ar is reflected, and keeps 8.21 eV (16.4% of its energy). Nothing else leaves within 607 fs. Once relaxed, atoms of the slab that have moved by over 1 Å: 6 Si and 2 Br (the deepest began 5.3 Å beneath the host's top), of which 5 took a like atom's place. The furthest move is 6.43 Å. Bonds between its remaining atoms that are broken: 15 Si–Si and 1 Si–Br. New ones: 14 Si–Si and 2 Si–Br (2.29 to 2.48 Å).", "r²SCAN": 16.4}, {"member": "75 eV", "note": "In r²SCAN: The Ar is reflected, and keeps 11.52 eV (15.4% of its energy). Nothing else leaves within 551 fs. Once relaxed, atoms of the slab that have moved by over 1 Å: 11 Si and 2 Br (the deepest began 8.0 Å beneath the host's top), of which 2 took a like atom's place. The furthest move is 8.40 Å. Bonds between its remaining atoms that are broken: 19 Si–Si and 1 Si–Br. New ones: 21 Si–Si and 3 Si–Br (2.27 to 2.77 Å). Its own record lists a doubt.", "r²SCAN": 15.4}]}, {"quantity": "the projectile's greatest depth beneath the host's highest atom, in Å", "methods_and_checks": ["Each value is from one trajectory of a neutral atom into a slab at rest, by Born–Oppenheimer dynamics in VASP in the functional that is named. It hasn't been checked against measurements."], "members": [{"member": "15 eV", "r²SCAN": -3.64}, {"member": "25 eV", "r²SCAN": -3.47}, {"member": "35 eV", "r²SCAN": -3.36}, {"member": "50 eV", "r²SCAN": -3.27}, {"member": "75 eV", "note": "Its own record lists a doubt.", "r²SCAN": -3.17}]}, {"quantity": "the greatest kinetic energy of any of the slab's atoms, in eV", "methods_and_checks": ["Each value is from one trajectory of a neutral atom into a slab at rest, by Born–Oppenheimer dynamics in VASP in the functional that is named. It hasn't been checked against measurements."], "members": [{"member": "15 eV", "r²SCAN": 8.19}, {"member": "25 eV", "r²SCAN": 15.0}, {"member": "35 eV", "r²SCAN": 22.33}, {"member": "50 eV", "r²SCAN": 33.93}, {"member": "75 eV", "note": "Its own record lists a doubt.", "r²SCAN": 54.19}]}, {"quantity": "the potential energy at the step with the greatest force on the projectile, in eV", "methods_and_checks": ["Single points in VASP on structures from one r²SCAN trajectory for each member, counted from the slab at rest and the projectile far away. All the methods share those structures, and what an impact leaves is partly chance, so their agreement doesn't make a jump between members a trend. No such energy has been checked against a measurement."], "members": [{"member": "15 eV", "r²SCAN": 10.78, "r²SCAN+rVV10": 10.67, "PBEsol": 10.1, "RPBE": 10.91}, {"member": "25 eV", "r²SCAN": 17.85, "r²SCAN+rVV10": 17.74, "PBEsol": 16.98, "RPBE": 17.96}, {"member": "35 eV", "r²SCAN": 24.53, "r²SCAN+rVV10": 24.41, "PBEsol": 23.51, "RPBE": 24.63}, {"member": "50 eV", "r²SCAN": 34.94, "r²SCAN+rVV10": 34.82, "PBEsol": 33.77, "RPBE": 35.04}, {"member": "75 eV", "note": "Its own record lists a doubt.", "r²SCAN": 52.17, "r²SCAN+rVV10": 52.04, "PBEsol": 50.78, "RPBE": 52.28}], "agreement": {"margin": 0.2, "all methods": {"on_each_member's_sign": {"agree": 5, "disagree": 0}, "on_each_pair's_order": {"agree": 10, "disagree": 0}}, "r²SCAN+rVV10 against r²SCAN": {"on_each_member's_sign": {"agree": 5, "disagree": 0}, "on_each_pair's_order": {"agree": 10, "disagree": 0}, "mean_difference": -0.118, "mean_absolute_difference_as_percent_of_the_mean_size": 0.4, "mean_absolute_difference_in_changes_between_members_as_percent_of_their_mean_size": 0.1}, "PBEsol against r²SCAN": {"on_each_member's_sign": {"agree": 5, "disagree": 0}, "on_each_pair's_order": {"agree": 10, "disagree": 0}, "mean_difference": -1.03, "mean_absolute_difference_as_percent_of_the_mean_size": 3.7, "mean_absolute_difference_in_changes_between_members_as_percent_of_their_mean_size": 1.7}, "RPBE against r²SCAN": {"on_each_member's_sign": {"agree": 5, "disagree": 0}, "on_each_pair's_order": {"agree": 10, "disagree": 0}, "mean_difference": 0.11, "mean_absolute_difference_as_percent_of_the_mean_size": 0.4, "mean_absolute_difference_in_changes_between_members_as_percent_of_their_mean_size": 0.1}}}, {"quantity": "the lasting energy of the relaxed slab and of all that left it, in eV", "methods_and_checks": ["Single points in VASP on structures from one r²SCAN trajectory for each member, counted from the slab at rest and the projectile far away. All the methods share those structures, and what an impact leaves is partly chance, so their agreement doesn't make a jump between members a trend. No such energy has been checked against a measurement. The periodic cells are small, which can change what leaves and the damage. Such cells were tested against much larger ones with Ar, on a learned potential. Where either cell lost an atom off its top, both lost as many in about 70%. The counts of broken bonds differed by 28% of their mean. Bonds are judged by distance."], "members": [{"member": "15 eV", "note": "No bond is left broken or new."}, {"member": "25 eV", "note": "No bond is left broken or new."}, {"member": "35 eV", "note": "One k-point couples the damage to its periodic images, so each method's value includes +0.20 eV, by which a shifted 2×2 mesh changes r²SCAN's on the same structures.", "r²SCAN": 1.66, "r²SCAN+rVV10": 1.6, "PBEsol": 1.35, "RPBE": 1.81}, {"member": "50 eV", "note": "One k-point couples the damage to its periodic images, so each method's value includes +0.41 eV, by which a shifted 2×2 mesh changes r²SCAN's on the same structures.", "r²SCAN": 7.02, "r²SCAN+rVV10": 6.88, "PBEsol": 5.9, "RPBE": 6.74}, {"member": "75 eV", "note": "One k-point couples the damage to its periodic images, so each method's value includes +1.27 eV, by which a shifted 2×2 mesh changes r²SCAN's on the same structures. Its own record lists a doubt.", "r²SCAN": 16.77, "r²SCAN+rVV10": 16.55, "PBEsol": 13.83, "RPBE": 15.34}], "agreement": {"margin": 0.3, "all methods": {"on_each_member's_sign": {"agree": 3, "disagree": 0}, "on_each_pair's_order": {"agree": 3, "disagree": 0}}, "r²SCAN+rVV10 against r²SCAN": {"on_each_member's_sign": {"agree": 3, "disagree": 0}, "on_each_pair's_order": {"agree": 3, "disagree": 0}, "mean_difference": -0.14, "mean_absolute_difference_as_percent_of_the_mean_size": 1.7, "mean_absolute_difference_in_changes_between_members_as_percent_of_their_mean_size": 1.1}, "PBEsol against r²SCAN": {"on_each_member's_sign": {"agree": 3, "disagree": 0}, "on_each_pair's_order": {"agree": 3, "disagree": 0}, "mean_difference": -1.46, "mean_absolute_difference_as_percent_of_the_mean_size": 17.2, "mean_absolute_difference_in_changes_between_members_as_percent_of_their_mean_size": 17.4}, "RPBE against r²SCAN": {"on_each_member's_sign": {"agree": 3, "disagree": 0}, "on_each_pair's_order": {"agree": 3, "disagree": 0}, "mean_difference": -0.52, "mean_absolute_difference_as_percent_of_the_mean_size": 7.3, "mean_absolute_difference_in_changes_between_members_as_percent_of_their_mean_size": 10.5}}}]}